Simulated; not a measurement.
{"formula": "CaLa4Al5", "space_group": "P4/mmm", "property": "Bader charges", "method": {"name": "r²SCAN, with Bader's analysis of the density", "program": "our DFT code", "known_error": "In our tests on over 100 crystals, our DFT code's and VASP's mean charges of an element differed by 0.01 e in the median, and by about 0.3 e at most, in perchlorates, where our DFT code's match a calculation with all the electrons."}, "notes": ["Sites are numbered by element in the order of the structure's list, and are given only where an element's atoms differ by 0.05 e or more.", "A Bader charge is not an oxidation state: in a salt it's usually smaller, and in an alloy it also counts how the atoms share the space.", "Our own script averages the atoms' charges, and gives any maximum of the density on a bond between two like atoms of a non-metal or metalloid to those atoms.", "Electrons between the atoms, as in an electride, count as an atom's unless the density has a maximum there."], "caution": "The crystal's structure or ground state is in some doubt; see the notes after the results.", "structure": {"cell": {"a": 3.752, "c": 19.378}, "sites": [["Ca", "1a", 0, 0, 0], ["La", "2g", 0, 0, 0.1948], ["La", "2g", 0, 0, 0.3987], ["Al", "1d", 0.5, 0.5, 0.5], ["Al", "2h", 0.5, 0.5, 0.0902], ["Al", "2h", 0.5, 0.5, 0.2968]], "relaxed_in": "r²SCAN", "starting_structure": "a guess, made by putting other elements into a known structure and scaling its cell"}, "values": {"mean_charges_e": {"Ca": 1.26, "La": 1.1, "Al": -1.13}, "charges_of_unlike_sites_e": {"Al1": -1.1, "Al2": -1.17, "Al3": -1.11}, "mean_basin_volumes_Å3": {"Ca": 14.8, "La": 25.5, "Al": 31.2}}, "ground_state": {"method": "r²SCAN", "program": "our DFT code", "energy_above_hull_meV_per_atom": 112, "magnetic_order": "none"}, "notes_on_the_results": {"notes": ["The remaining notes are on the crystal's structure and ground state.", "The crystal's relaxation moved far from the starting structure."]}, "run_times": {"this_property": ["Our DFT code, r²SCAN single point with Bader charges (10 atoms, 324 k-points): 21 s on 4 vCPUs (AMD EPYC)."]}}